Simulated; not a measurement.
{"material": "Cm ScAl₃N₄(010) [wurtzite (11-20)] on I4/mmm Bi₂O₂Te(112)", "family": "junctions of semiconductors and insulators", "design": {"substrate": "Bi2O2Te", "film": "ScAl3N4", "fit": 1}, "method": "One abrupt interface between two stoichiometric slabs in vacuum, at 0 K, with the film strained to the substrate. Indices are on the axes of each space group's standard setting. Each crystal was relaxed beforehand in r²SCAN+rVV10 in VASP. The learned potential PET-MAD ranked its faces and endings, and with D3 chose the arrangement, and but for magnetic metals and some other magnets set the film's thinning and inner displacements and each slab's far face, which DFT holds as they are. r²SCAN+rVV10 in our DFT code (PAW, 480 eV, dipole correction) relaxed up to 6 Å on each side of the interface, and the same atoms of each slab alone, for up to three pairs of endings. The values are those of the pair with the highest work of separation less the cost of its two cuts, which is the potential's less what the bare slabs gain in DFT. Band edges are those of the unstrained bulk crystals in HSE06, plus any spin–orbit shift, lined up by the atoms' potentials in each slab's middle, and followed to the interface along any field there. The spin–orbit shifts of Bi₂O₂Te are HSE06's own, on that build. They're how far the whole zone's edges move, against the mean potential, when the coupling is turned on.", "check_against_measurements": {"summary": "The valence offsets were compared with published measurements on 103 pairs, whatever face was measured, and the conduction offsets on 40, many of them derived from measured gaps. They were 0.91 and 0.93 eV off (root mean square). Half of the valence offsets were within 0.38 eV, but 19 missed by over 1 eV, and the worst by 3.9 eV. Sorted afterwards, those with a face that is said to be made neutral by a partly filled plane, or with a warning of a field, did no better than predicting no change, and those with a gap of over 6 eV were about 1.2 eV off. The work and the dipole are unchecked. About a fifth of the library was added after this comparison: most of its magnets, ordered alloys and semimetals, every crystal of over 24 atoms, and those with Pr, Nd or a noble gas.", "properties": {"valence offset": {"bar": "missed, with a mean error in a change of 0.92 eV, against a bar of 0.35 and 1.76 for predicting no change", "least_change_taken_as_resolved": "0.95 eV"}, "conduction offset": {"bar": "missed, with a mean error in a change of 0.70 eV, against a bar of 0.35 and 1.42 for predicting no change", "least_change_taken_as_resolved": "0.95 eV"}}}, "known_limit": "Our DFT code often warns that a k-mesh, which is shifted off Γ, lacks the crystal's symmetry. For 107 bulk crystals with that warning, the HSE06 gaps were within 0.1 eV of VASP's. Its effect on the slabs is untested.", "warnings": ["ScAl₃N₄ is a small ordered cell, which stands for a crystal whose mixed atoms are usually disordered. Its gap and band edges may differ from a random one's by a few tenths of an eV.", "Nothing tests how far the two crystals would react in time, or whether this interface could be grown. Other faces, endings or oxygen contents can give very different values."], "caution": "Some of these results are doubtful; see the notes after them.", "substrate": {"formula": "Bi2O2Te", "space_group": "I4/mmm", "lattice_lengths_A": [3.98, 3.98, 12.696], "face": "(112)", "cells_in_the_ending": 1, "outer_planes_before_relaxing": "Bi, O₂Te at 0.8 Å, Bi at 1.6 Å, Bi at 2.6 Å", "on_the_relaxed_bare_face": "each element's outermost atom lies at a depth of 0.0 Å for Bi, 0.3 Å for Te and 0.5 Å for O", "hse06_gap_eV": 0.1, "r2scan_rvv10_gap_without_spin_orbit_coupling_eV": 0.18, "spin_orbit_coupling_included": true, "bare_ionisation_energy_eV": 4.63, "bare_electron_affinity_eV": 4.54}, "film": {"formula": "ScAl3N4", "space_group": "Cm", "lattice_lengths_A": [11.554, 3.202, 5.592], "face": "(010)", "cells_in_the_ending": 1, "outer_planes_before_relaxing": "ScAl₃N₄, ScAl₃N₄ at 1.6 Å", "on_the_relaxed_bare_face": "each element's outermost atom lies at a depth of 0.0 Å for Sc, 0.1 Å for N and 0.5 Å for Al", "note": "The lattice lengths are the unstrained crystal's, and the bare levels the strained film's.", "hse06_gap_eV": 5.04, "r2scan_rvv10_gap_without_spin_orbit_coupling_eV": 4.23, "spin_orbit_coupling_included": false, "bare_ionisation_energy_eV": 6.05, "bare_electron_affinity_eV": 1.01}, "fit": "2 cells of ScAl₃N₄(010) on 3 of Bi₂O₂Te(112), with [001] along [1-10], in 117.2 Å² and 327 atoms; the film is strained by +3.0% and +0.7% in the plane and −1.0% along its normal", "values": {"valence_offset_eV": -1.65, "conduction_offset_eV": 3.29, "work_of_separation_J_per_m2": 0.91, "shortest_distance_across_A": 1.78, "interface_dipole_eV": -0.25, "alignment": "straddling (type I), with the lower conduction edge in Bi₂O₂Te and the higher valence edge in Bi₂O₂Te"}, "standard_errors": {}, "definitions": {"valence_offset_eV": "The film's valence edge less the substrate's.", "conduction_offset_eV": "The film's conduction edge less the substrate's.", "work_of_separation_J_per_m2": "The energy to part the interface into two relaxed slabs, with the film still strained.", "shortest_distance_across_A": "The shortest distance between an atom of the substrate and one of the film.", "interface_dipole_eV": "How far joining raises the film's levels against the substrate's, from where a common vacuum level puts them."}, "search": ["the learned potential PET-MAD, with D3's dispersion, relaxed 32 placings, and has a work of separation of 0.99 J/m² for this one", "Bi₂O₂Te ends, before relaxing and in one cell of its face, in Bi, O₂Te at 0.8 Å, Bi at 1.6 Å, Bi at 2.6 Å", "ScAl₃N₄ ends, before relaxing and in one cell of its face, in ScAl₃N₄, ScAl₃N₄ at 1.6 Å", "ScAl₃N₄'s indices are on its ordered cell's axes, and its (010) is the (11-20) face of its parent wurtzite"], "other_endings": [], "bonding": "shortest distance across 1.78 Å (Al–O, the film's atom first); contacts within 1.17 times their covalent radii and 0.7 Å of both atoms' shortest: Al–O 1.7 per nm² at 1.78–1.84 Å, Sc–O 0.9 per nm² at 2.20 Å, N–Bi 2.6 per nm² at 2.23–2.41 Å, Al–Te 0.9 per nm² at 2.77 Å, Al–Bi 0.9 per nm² at 3.06 Å, Sc–Te 0.9 per nm² at 3.12 Å", "structure": {"cell_A": [[5.628, 0.0, 0.0], [0.0, 20.832, 0.0], [0.0, 0.0, 56.0]], "symbols": "Bi O O Te Bi Bi O O Te Bi Bi O O Te Bi Bi O O Te Bi Bi O O Te Bi Bi O O Te Bi Bi O O Te Bi Bi O O Te Bi Bi O O Te Bi Bi O O Te Bi Bi O O Te Bi Bi O O Te Bi Bi O O Te Bi Bi O O Te Bi Bi O O Te Bi Bi O O Te Bi Bi O O Te Bi Bi O O Te Bi Bi O O Te Bi Bi O O Te Bi Bi O O Te Bi Bi O O Te Bi Bi O O Te Bi Bi O O Te Bi Bi O O Te Bi Bi O O Te Bi Bi O O Te Bi Sc Al Al Al N N N N Sc Al Al Al N N N N Sc Al Al Al N N N N Sc Al Al Al N N N N Sc Al Al Al N N N N Sc Al Al Al N N N N Sc Al Al Al N N N N Sc Al Al Al N N N N Sc Al Al Al N N N N Sc Al Al Al N N N N Sc Al Al Al N N N N Sc Al Al Al N N N N Sc Al Al Al N N N N Sc Al Al Al N N N N Sc Al Al Al N N N N Sc Al Al Al N N N N Sc Al Al Al N N N N Sc Al Al Al N N N N Sc Al Al Al N N N N Sc Al Al Al N N N N Sc Al Al Al N N N N Sc Al Al Al N N N N Sc Al Al Al N N N N Sc Al Al Al N N N N", "substrate_atoms": 135, "positions_from_the_learned_potential_A": [[2.81, 0.49, 7.33], [4.14, 5.73, 7.76], [1.48, 5.73, 7.76], [5.62, 2.13, 7.58], [2.81, 4.11, 8.46], [5.63, 6.27, 9.29], [1.43, 4.5, 10.22], [4.2, 4.5, 10.22], [2.81, 1.05, 10.21], [5.63, 2.87, 10.95], [2.81, 5.06, 12.0], [4.22, 3.37, 12.78], [1.41, 3.37, 12.78], [0.0, 6.84, 12.78], [2.81, 1.68, 13.57], [0.0, 3.92, 14.57], [1.41, 2.23, 15.36], [4.22, 2.23, 15.36], [2.81, 5.7, 15.36], [5.63, 0.54, 16.15], [2.81, 2.78, 17.14], [4.22, 1.09, 17.93], [1.41, 1.09, 17.93], [0.0, 4.56, 17.93], [2.81, 6.34, 18.72], [0.0, 1.64, 19.71], [1.41, 6.89, 20.5], [4.22, 6.89, 20.5], [2.81, 3.42, 20.5], [5.63, 5.2, 21.29], [2.81, 0.5, 22.29], [4.22, 5.75, 23.07], [1.41, 5.75, 23.07], [0.0, 2.28, 23.07], [2.9, 4.03, 23.83], [0.0, 6.27, 24.8], [1.48, 4.7, 25.64], [4.25, 4.64, 25.65], [2.87, 1.23, 25.55], [0.44, 2.68, 26.42], [2.87, 5.28, 27.23], [4.24, 3.57, 29.67], [1.85, 3.47, 27.97], [0.18, 0.06, 28.09], [2.86, 2.1, 29.26], [2.81, 7.43, 7.33], [4.14, 12.68, 7.76], [1.48, 12.68, 7.76], [5.62, 9.07, 7.58], [2.81, 11.05, 8.46], [5.63, 13.21, 9.29], [1.43, 11.44, 10.22], [4.2, 11.44, 10.22], [2.81, 7.99, 10.21], [5.63, 9.81, 10.95], [2.81, 12.01, 12.0], [4.22, 10.31, 12.78], [1.41, 10.31, 12.78], [0.0, 13.79, 12.78], [2.81, 8.62, 13.57], [0.0, 10.87, 14.57], [1.41, 9.17, 15.36], [4.22, 9.17, 15.36], [2.81, 12.65, 15.36], [5.63, 7.48, 16.15], [2.81, 9.73, 17.14], [4.22, 8.03, 17.93], [1.41, 8.03, 17.93], [0.0, 11.51, 17.93], [2.81, 13.28, 18.72], [0.0, 8.59, 19.71], [1.41, 13.84, 20.5], [4.22, 13.84, 20.5], [2.81, 10.37, 20.5], [5.63, 12.14, 21.29], [2.81, 7.45, 22.29], [4.22, 12.7, 23.07], [1.41, 12.7, 23.07], [5.63, 9.22, 23.07], [2.75, 11.05, 23.93], [0.04, 13.19, 24.84], [1.29, 11.51, 25.66], [4.12, 11.6, 25.67], [2.84, 8.07, 25.64], [5.36, 9.8, 26.29], [2.91, 11.98, 27.72], [4.26, 10.36, 28.07], [2.01, 10.7, 29.48], [0.13, 7.13, 28.29], [2.59, 8.68, 29.12], [2.81, 14.38, 7.33], [4.14, 19.62, 7.76], [1.48, 19.62, 7.76], [5.62, 16.01, 7.58], [2.81, 17.99, 8.46], [5.63, 20.16, 9.29], [1.43, 18.39, 10.22], [4.2, 18.39, 10.22], [2.81, 14.93, 10.21], [5.63, 16.75, 10.95], [2.81, 18.95, 12.0], [4.22, 17.26, 12.78], [1.41, 17.26, 12.78], [0.0, 20.73, 12.78], [2.81, 15.56, 13.57], [0.0, 17.81, 14.57], [1.41, 16.12, 15.36], [4.22, 16.12, 15.36], [2.81, 19.59, 15.36], [5.63, 14.42, 16.15], [2.81, 16.67, 17.14], [4.22, 14.98, 17.93], [1.41, 14.98, 17.93], [5.63, 18.45, 17.93], [2.81, 20.23, 18.72], [0.0, 15.53, 19.71], [1.41, 20.78, 20.5], [4.22, 20.78, 20.5], [2.81, 17.31, 20.5], [5.63, 19.09, 21.29], [2.81, 14.39, 22.29], [4.22, 19.64, 23.07], [1.41, 19.64, 23.07], [0.0, 16.17, 23.07], [2.94, 17.96, 23.85], [0.08, 20.07, 24.93], [1.49, 18.48, 25.62], [4.24, 18.5, 25.68], [2.74, 14.89, 25.6], [0.6, 16.68, 26.51], [3.06, 19.07, 27.5], [4.48, 18.02, 28.99], [2.09, 17.18, 27.97], [5.1, 13.93, 28.49], [3.58, 16.2, 29.56], [2.49, 3.54, 48.67], [4.23, 1.14, 48.1], [2.78, 19.32, 48.21], [4.17, 6.28, 48.17], [4.38, 2.92, 48.39], [2.63, 0.3, 48.29], [4.3, 8.03, 48.57], [2.57, 5.48, 48.29], [5.4, 8.76, 47.03], [1.61, 6.2, 46.88], [5.34, 3.59, 46.94], [1.58, 0.99, 46.88], [1.74, 8.13, 46.89], [5.38, 5.59, 46.87], [1.47, 2.88, 47.02], [5.38, 0.45, 46.84], [2.53, 3.59, 45.38], [4.45, 1.06, 45.25], [2.6, 19.22, 45.29], [4.41, 6.2, 45.26], [4.53, 2.99, 45.3], [2.58, 0.4, 45.29], [4.35, 8.1, 45.36], [2.55, 5.69, 45.27], [5.37, 8.81, 43.73], [1.65, 6.28, 43.73], [5.41, 3.6, 43.73], [1.62, 1.0, 43.73], [1.73, 8.21, 43.73], [5.41, 5.61, 43.73], [1.51, 2.89, 43.73], [5.38, 0.5, 43.73], [2.56, 3.61, 42.15], [4.46, 1.07, 42.14], [2.59, 19.23, 42.15], [4.43, 6.21, 42.14], [4.55, 3.0, 42.14], [2.6, 0.4, 42.14], [4.33, 8.1, 42.15], [2.56, 5.71, 42.14], [5.37, 8.81, 40.56], [1.65, 6.28, 40.56], [5.41, 3.6, 40.56], [1.62, 1.0, 40.56], [1.73, 8.21, 40.56], [5.41, 5.61, 40.56], [1.51, 2.89, 40.56], [5.38, 0.5, 40.56], [2.56, 3.61, 38.98], [4.46, 1.07, 38.98], [2.59, 19.23, 38.98], [4.43, 6.21, 38.98], [4.55, 3.0, 38.98], [2.6, 0.4, 38.98], [4.33, 8.1, 38.98], [2.56, 5.71, 38.98], [5.37, 8.81, 37.39], [1.65, 6.28, 37.39], [5.41, 3.6, 37.39], [1.62, 1.0, 37.39], [1.73, 8.21, 37.39], [5.41, 5.61, 37.39], [1.51, 2.89, 37.39], [5.38, 0.5, 37.39], [2.55, 3.59, 35.77], [4.43, 1.07, 35.85], [2.58, 19.22, 35.8], [4.45, 6.21, 35.83], [4.53, 3.0, 35.81], [2.57, 0.4, 35.83], [4.36, 8.11, 35.77], [2.59, 5.69, 35.85], [5.4, 8.81, 34.15], [1.68, 6.26, 34.32], [5.38, 3.6, 34.2], [1.54, 0.99, 34.32], [1.77, 8.18, 34.22], [5.44, 5.6, 34.3], [1.51, 2.88, 34.13], [5.31, 0.48, 34.3], [2.52, 3.58, 32.48], [4.3, 1.01, 32.74], [2.49, 19.16, 32.62], [4.51, 6.17, 32.69], [4.48, 2.93, 32.63], [2.46, 0.32, 32.74], [4.38, 8.06, 32.5], [2.67, 5.66, 32.75], [5.38, 8.83, 30.87], [1.52, 6.34, 31.5], [5.38, 3.64, 31.03], [1.16, 0.93, 31.54], [1.74, 8.14, 31.15], [0.01, 5.42, 31.39], [1.43, 2.64, 30.9], [5.18, 0.23, 31.34], [2.49, 13.96, 48.67], [4.23, 11.56, 48.1], [2.78, 8.9, 48.21], [4.17, 16.69, 48.17], [4.38, 13.33, 48.39], [2.63, 10.71, 48.29], [4.3, 18.44, 48.57], [2.57, 15.89, 48.29], [5.4, 19.18, 47.03], [1.61, 16.61, 46.88], [5.34, 14.01, 46.94], [1.58, 11.41, 46.88], [1.74, 18.55, 46.89], [5.38, 16.01, 46.87], [1.47, 13.29, 47.02], [5.38, 10.87, 46.84], [2.53, 14.01, 45.38], [4.45, 11.48, 45.25], [2.6, 8.81, 45.29], [4.41, 16.62, 45.26], [4.53, 13.41, 45.3], [2.58, 10.82, 45.29], [4.35, 18.52, 45.36], [2.55, 16.11, 45.27], [5.37, 19.23, 43.73], [1.65, 16.7, 43.73], [5.41, 14.02, 43.73], [1.62, 11.42, 43.73], [1.73, 18.63, 43.73], [5.41, 16.03, 43.73], [1.51, 13.31, 43.73], [5.38, 10.92, 43.73], [2.56, 14.02, 42.15], [4.46, 11.49, 42.14], [2.59, 8.81, 42.15], [4.43, 16.63, 42.14], [4.55, 13.42, 42.14], [2.6, 10.82, 42.14], [4.33, 18.52, 42.15], [2.56, 16.13, 42.14], [5.37, 19.23, 40.56], [1.65, 16.7, 40.56], [5.41, 14.02, 40.56], [1.62, 11.42, 40.56], [1.73, 18.63, 40.56], [5.41, 16.03, 40.56], [1.51, 13.31, 40.56], [5.38, 10.92, 40.56], [2.56, 14.02, 38.98], [4.46, 11.49, 38.98], [2.59, 8.81, 38.98], [4.43, 16.63, 38.98], [4.55, 13.42, 38.98], [2.6, 10.82, 38.98], [4.33, 18.52, 38.98], [2.56, 16.13, 38.98], [5.37, 19.23, 37.39], [1.65, 16.7, 37.39], [5.41, 14.02, 37.39], [1.62, 11.42, 37.39], [1.73, 18.63, 37.39], [5.41, 16.03, 37.39], [1.51, 13.31, 37.39], [5.38, 10.92, 37.39], [2.56, 14.0, 35.79], [4.46, 11.48, 35.84], [2.61, 8.82, 35.81], [4.41, 16.64, 35.84], [4.54, 13.4, 35.82], [2.6, 10.81, 35.82], [4.34, 18.53, 35.75], [2.56, 16.11, 35.85], [5.32, 19.21, 34.07], [1.59, 16.67, 34.33], [5.41, 13.98, 34.24], [1.61, 11.39, 34.24], [1.68, 18.58, 34.26], [5.36, 16.0, 34.27], [1.52, 13.29, 34.19], [5.38, 10.89, 34.31], [2.58, 13.9, 32.55], [4.48, 11.41, 32.7], [2.66, 8.85, 32.67], [4.3, 16.58, 32.75], [4.57, 13.33, 32.66], [2.62, 10.8, 32.66], [4.22, 18.43, 32.48], [2.47, 16.03, 32.74], [5.22, 19.14, 30.73], [1.28, 16.76, 31.51], [5.57, 13.97, 31.22], [1.51, 11.39, 31.1], [1.46, 18.51, 31.21], [5.3, 15.87, 31.25], [1.58, 13.24, 30.96], [5.46, 10.7, 31.35]], "relaxed_positions_A": [[2.81, 0.49, 7.33], [4.14, 5.73, 7.76], [1.48, 5.73, 7.76], [5.62, 2.13, 7.58], [2.81, 4.11, 8.46], [5.63, 6.27, 9.29], [1.43, 4.5, 10.22], [4.2, 4.5, 10.22], [2.81, 1.05, 10.21], [5.63, 2.87, 10.95], [2.81, 5.06, 12.0], [4.22, 3.37, 12.78], [1.41, 3.37, 12.78], [0.0, 6.84, 12.78], [2.81, 1.68, 13.57], [0.0, 3.92, 14.57], [1.41, 2.23, 15.36], [4.22, 2.23, 15.36], [2.81, 5.7, 15.36], [5.63, 0.54, 16.15], [2.81, 2.78, 17.14], [4.22, 1.09, 17.93], [1.41, 1.09, 17.93], [0.0, 4.56, 17.93], [2.81, 6.34, 18.72], [0.0, 1.64, 19.71], [1.41, 6.89, 20.5], [4.22, 6.89, 20.5], [2.81, 3.42, 20.5], [5.63, 5.2, 21.29], [2.81, 0.5, 22.29], [4.22, 5.75, 23.07], [1.41, 5.75, 23.07], [0.0, 2.28, 23.07], [2.9, 4.03, 23.85], [0.01, 6.29, 24.79], [1.51, 4.73, 25.65], [4.25, 4.65, 25.66], [2.85, 1.23, 25.57], [0.42, 2.68, 26.46], [2.88, 5.28, 27.25], [4.24, 3.58, 29.66], [1.86, 3.47, 27.97], [0.18, 0.05, 28.07], [2.86, 2.09, 29.26], [2.81, 7.43, 7.33], [4.14, 12.68, 7.76], [1.48, 12.68, 7.76], [5.62, 9.07, 7.58], [2.81, 11.05, 8.46], [5.63, 13.21, 9.29], [1.43, 11.44, 10.22], [4.2, 11.44, 10.22], [2.81, 7.99, 10.21], [5.63, 9.81, 10.95], [2.81, 12.01, 12.0], [4.22, 10.31, 12.78], [1.41, 10.31, 12.78], [0.0, 13.79, 12.78], [2.81, 8.62, 13.57], [0.0, 10.87, 14.57], [1.41, 9.17, 15.36], [4.22, 9.17, 15.36], [2.81, 12.65, 15.36], [5.63, 7.48, 16.15], [2.81, 9.73, 17.14], [4.22, 8.03, 17.93], [1.41, 8.03, 17.93], [0.0, 11.51, 17.93], [2.81, 13.28, 18.72], [0.0, 8.59, 19.71], [1.41, 13.84, 20.5], [4.22, 13.84, 20.5], [2.81, 10.37, 20.5], [5.63, 12.14, 21.29], [2.81, 7.45, 22.29], [4.22, 12.7, 23.07], [1.41, 12.7, 23.07], [5.63, 9.22, 23.07], [2.74, 11.05, 23.95], [0.04, 13.21, 24.83], [1.27, 11.53, 25.62], [4.1, 11.6, 25.69], [2.85, 8.09, 25.63], [5.36, 9.84, 26.31], [2.93, 11.99, 27.75], [4.28, 10.38, 28.1], [2.02, 10.67, 29.5], [0.15, 7.14, 28.28], [2.58, 8.66, 29.14], [2.81, 14.38, 7.33], [4.14, 19.62, 7.76], [1.48, 19.62, 7.76], [5.62, 16.01, 7.58], [2.81, 17.99, 8.46], [5.63, 20.16, 9.29], [1.43, 18.39, 10.22], [4.2, 18.39, 10.22], [2.81, 14.93, 10.21], [5.63, 16.75, 10.95], [2.81, 18.95, 12.0], [4.22, 17.26, 12.78], [1.41, 17.26, 12.78], [0.0, 20.73, 12.78], [2.81, 15.56, 13.57], [0.0, 17.81, 14.57], [1.41, 16.12, 15.36], [4.22, 16.12, 15.36], [2.81, 19.59, 15.36], [5.63, 14.42, 16.15], [2.81, 16.67, 17.14], [4.22, 14.98, 17.93], [1.41, 14.98, 17.93], [5.63, 18.45, 17.93], [2.81, 20.23, 18.72], [0.0, 15.53, 19.71], [1.41, 20.78, 20.5], [4.22, 20.78, 20.5], [2.81, 17.31, 20.5], [5.63, 19.09, 21.29], [2.81, 14.39, 22.29], [4.22, 19.64, 23.07], [1.41, 19.64, 23.07], [0.0, 16.17, 23.07], [2.92, 17.97, 23.86], [0.07, 20.09, 24.92], [1.47, 18.49, 25.61], [4.23, 18.51, 25.68], [2.71, 14.91, 25.6], [0.58, 16.73, 26.53], [3.06, 19.09, 27.51], [4.47, 18.01, 29.0], [2.09, 17.2, 27.97], [5.14, 13.91, 28.48], [3.58, 16.19, 29.57], [2.49, 3.54, 48.69], [4.23, 1.15, 48.12], [2.78, 19.32, 48.23], [4.17, 6.28, 48.18], [4.38, 2.92, 48.41], [2.63, 0.3, 48.31], [4.3, 8.03, 48.58], [2.57, 5.48, 48.31], [5.4, 8.77, 47.04], [1.61, 6.2, 46.9], [5.34, 3.59, 46.95], [1.58, 0.99, 46.9], [1.74, 8.14, 46.9], [5.38, 5.6, 46.89], [1.47, 2.88, 47.03], [5.38, 0.46, 46.85], [2.53, 3.59, 45.39], [4.45, 1.07, 45.27], [2.6, 19.22, 45.31], [4.41, 6.21, 45.28], [4.53, 3.0, 45.32], [2.58, 0.4, 45.3], [4.35, 8.11, 45.38], [2.55, 5.69, 45.29], [5.37, 8.82, 43.75], [1.65, 6.28, 43.75], [5.41, 3.61, 43.75], [1.62, 1.01, 43.75], [1.73, 8.21, 43.75], [5.41, 5.61, 43.75], [1.51, 2.9, 43.75], [5.38, 0.51, 43.75], [2.56, 3.61, 42.16], [4.46, 1.08, 42.16], [2.59, 19.23, 42.16], [4.43, 6.21, 42.16], [4.55, 3.01, 42.16], [2.6, 0.41, 42.16], [4.33, 8.1, 42.16], [2.57, 5.71, 42.16], [5.37, 8.82, 40.58], [1.65, 6.28, 40.58], [5.41, 3.61, 40.58], [1.62, 1.01, 40.58], [1.73, 8.21, 40.58], [5.41, 5.61, 40.58], [1.51, 2.9, 40.58], [5.38, 0.51, 40.58], [2.56, 3.61, 38.99], [4.46, 1.08, 38.99], [2.59, 19.23, 38.99], [4.43, 6.21, 38.99], [4.55, 3.01, 38.99], [2.6, 0.41, 38.99], [4.33, 8.1, 38.99], [2.57, 5.71, 38.99], [5.37, 8.82, 37.41], [1.65, 6.28, 37.41], [5.41, 3.61, 37.41], [1.62, 1.01, 37.41], [1.73, 8.21, 37.41], [5.41, 5.61, 37.41], [1.51, 2.9, 37.41], [5.38, 0.51, 37.41], [2.54, 3.59, 35.78], [4.44, 1.07, 35.86], [2.58, 19.23, 35.82], [4.45, 6.21, 35.85], [4.53, 3.0, 35.82], [2.57, 0.41, 35.85], [4.36, 8.12, 35.78], [2.59, 5.69, 35.87], [5.41, 8.81, 34.14], [1.68, 6.26, 34.33], [5.38, 3.61, 34.21], [1.53, 0.98, 34.34], [1.77, 8.19, 34.23], [5.44, 5.61, 34.31], [1.5, 2.89, 34.13], [5.31, 0.48, 34.31], [2.51, 3.58, 32.47], [4.29, 1.01, 32.76], [2.48, 19.16, 32.63], [4.51, 6.17, 32.69], [4.47, 2.93, 32.63], [2.46, 0.32, 32.75], [4.39, 8.06, 32.49], [2.67, 5.66, 32.76], [5.37, 8.84, 30.85], [1.51, 6.34, 31.51], [5.37, 3.63, 31.03], [1.16, 0.93, 31.55], [1.73, 8.14, 31.16], [0.01, 5.41, 31.4], [1.43, 2.63, 30.89], [5.18, 0.23, 31.37], [2.49, 13.96, 48.69], [4.23, 11.56, 48.12], [2.78, 8.91, 48.23], [4.17, 16.69, 48.18], [4.38, 13.34, 48.41], [2.63, 10.72, 48.31], [4.3, 18.45, 48.58], [2.57, 15.9, 48.31], [5.4, 19.18, 47.04], [1.61, 16.62, 46.9], [5.34, 14.01, 46.95], [1.58, 11.41, 46.9], [1.74, 18.55, 46.9], [5.38, 16.01, 46.89], [1.47, 13.3, 47.03], [5.38, 10.87, 46.85], [2.53, 14.01, 45.39], [4.45, 11.48, 45.27], [2.6, 8.81, 45.31], [4.41, 16.62, 45.28], [4.53, 13.41, 45.32], [2.58, 10.82, 45.3], [4.35, 18.52, 45.38], [2.55, 16.11, 45.29], [5.37, 19.23, 43.75], [1.65, 16.7, 43.75], [5.41, 14.02, 43.75], [1.62, 11.42, 43.75], [1.73, 18.63, 43.75], [5.41, 16.03, 43.75], [1.51, 13.31, 43.75], [5.38, 10.92, 43.75], [2.56, 14.02, 42.16], [4.46, 11.49, 42.16], [2.59, 8.82, 42.16], [4.43, 16.63, 42.16], [4.55, 13.42, 42.16], [2.6, 10.82, 42.16], [4.33, 18.52, 42.16], [2.57, 16.13, 42.16], [5.37, 19.23, 40.58], [1.65, 16.7, 40.58], [5.41, 14.02, 40.58], [1.62, 11.42, 40.58], [1.73, 18.63, 40.58], [5.41, 16.03, 40.58], [1.51, 13.31, 40.58], [5.38, 10.92, 40.58], [2.56, 14.02, 38.99], [4.46, 11.49, 38.99], [2.59, 8.82, 38.99], [4.43, 16.63, 38.99], [4.55, 13.42, 38.99], [2.6, 10.82, 38.99], [4.33, 18.52, 38.99], [2.57, 16.13, 38.99], [5.37, 19.23, 37.41], [1.65, 16.7, 37.41], [5.41, 14.02, 37.41], [1.62, 11.42, 37.41], [1.73, 18.63, 37.41], [5.41, 16.03, 37.41], [1.51, 13.31, 37.41], [5.38, 10.92, 37.41], [2.56, 14.0, 35.8], [4.47, 11.48, 35.85], [2.61, 8.83, 35.83], [4.42, 16.64, 35.85], [4.54, 13.41, 35.83], [2.6, 10.82, 35.84], [4.34, 18.54, 35.76], [2.56, 16.1, 35.86], [5.32, 19.21, 34.07], [1.59, 16.67, 34.34], [5.41, 13.99, 34.25], [1.62, 11.39, 34.25], [1.68, 18.58, 34.28], [5.36, 16.01, 34.27], [1.53, 13.29, 34.2], [5.39, 10.88, 34.32], [2.59, 13.9, 32.55], [4.49, 11.41, 32.71], [2.66, 8.85, 32.68], [4.3, 16.58, 32.75], [4.58, 13.33, 32.66], [2.63, 10.8, 32.68], [4.2, 18.43, 32.49], [2.46, 16.02, 32.74], [5.2, 19.14, 30.74], [1.28, 16.76, 31.5], [5.58, 13.96, 31.21], [1.53, 11.38, 31.12], [1.44, 18.52, 31.22], [5.29, 15.86, 31.24], [1.59, 13.23, 30.97], [5.48, 10.69, 31.37]], "largest_force_eV_per_A": 0.044}, "notes_on_the_results": {"warnings": ["Spin–orbit coupling may close or invert Bi₂O₂Te's gap, so its edges may be out by a few tenths of an eV.", "The joined cell has rearranged, moving an atom of O in Bi₂O₂Te by 1.4 Å, and another search could end elsewhere.", "The crystals have begun to react or mix, and the values include that. These atoms have lost at least half of their shortest bonds to their own crystal, and are bonded to the other: 1 O of Bi₂O₂Te (from Bi to Al).", "The comparison with measurements had no search of the whole zone, and took every spin–orbit shift from r²SCAN, so it doesn't test how the edges of Bi₂O₂Te are found here."]}, "run_times": ["structure search with the learned potential PET-MAD and D3 (327 atoms): 1,228 s on 16 vCPUs (AMD EPYC).", "r²SCAN+rVV10 potentials and edges of a bulk crystal in our DFT code, 2 runs (5 to 8 atoms): 4 to 5 s each on 16 vCPUs (AMD EPYC, Intel Xeon).", "HSE06 band edges of a bulk crystal in our DFT code, 2 runs (5 to 8 atoms): 6 to 8 s each on 16 vCPUs (AMD EPYC).", "r²SCAN+rVV10 relaxation of a slab in our DFT code (327 atoms): 876 s on 60 vCPUs (Intel Xeon).", "r²SCAN+rVV10 single point of a slab in our DFT code (327 atoms): 405 s on 60 vCPUs (Intel Xeon).", "r²SCAN+rVV10 relaxation of a slab in our DFT code, 2 runs (135 to 192 atoms): 394 to 467 s each on 16 vCPUs (Intel Xeon).", "r²SCAN+rVV10 single point of a slab in our DFT code, 2 runs (135 to 192 atoms): 203 to 223 s each on 16 vCPUs (Intel Xeon).", "HSE06 band edges of Bi₂O₂Te, at listed points and over the zone, in our DFT code (5 atoms): 12 s on 16 vCPUs (AMD EPYC).", "HSE06 band edges of Bi₂O₂Te over the zone, without and with spin–orbit coupling, each started from r²SCAN, in our DFT code (5 atoms): 234 s on 16 vCPUs (Intel Xeon).", "HSE06 band edges of ScAl₃N₄, at listed points and over the zone, in our DFT code (8 atoms): 13 s on 16 vCPUs (AMD EPYC)."]}